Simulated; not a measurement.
{"series": "The 180° wall on (10-10), the zigzag inversion boundary IDB*, in AlN, with Mg in place of Al, with a charge of −1, at (0.333, 0.667, 0) of the non-polar parent's cell", "what_changes": "the biaxial strain", "about": "These values are gathered from the members' own records, and the series may have further members that aren't given here. A pair of members is compared in the methods that have both. The methods disagree on it if two put it in opposite orders, each by more than any stated margin, and it's otherwise too close to tell if one is within that margin. Signs are counted likewise. A percentage is null where the mean size is within the margin. Agreement between methods doesn't show that they're right.", "quantities": [{"quantity": "the defect's binding energy to the wall, in eV", "methods_and_checks": ["Plane-wave PAW DFT at 0 K in the DFT code. The structures are r²SCAN+rVV10's, and the other methods are single points on those, scaled to their own lattices. No measured binding energy was found. In cells of 1.5 to 2.25 times the area, those of 54 cases in wurtzites changed on average by 7% of their mean size (one more took another form), three in PbTiO₃ by 27% and nine in HfO₂ by 23%."], "members": [{"member": "−2%", "note": "The lowest place is at an end of the range, so a deeper one may lie beyond it.", "r²SCAN+rVV10": 0.052, "r²SCAN": 0.052, "PBEsol": 0.049, "LDA": 0.053, "HSE06": 0.049}, {"member": "0%", "r²SCAN+rVV10": 0.083, "r²SCAN": 0.078, "PBEsol": 0.085, "LDA": 0.09, "HSE06": 0.083}, {"member": "+2%", "r²SCAN+rVV10": 0.113, "r²SCAN": 0.108, "PBEsol": 0.113, "LDA": 0.118, "HSE06": 0.112}, {"member": "+4%", "r²SCAN+rVV10": 0.137, "r²SCAN": 0.132, "PBEsol": 0.136, "LDA": 0.141, "HSE06": 0.136}], "agreement": {"margin": 0.02, "all methods": {"on_each_member's_sign": {"agree": 4, "disagree": 0}, "on_each_pair's_order": {"agree": 6, "disagree": 0}}, "r²SCAN against r²SCAN+rVV10": {"on_each_member's_sign": {"agree": 4, "disagree": 0}, "on_each_pair's_order": {"agree": 6, "disagree": 0}, "mean_difference": -0.00375, "mean_absolute_difference_as_percent_of_the_mean_size": 3.9, "mean_absolute_difference_in_changes_between_members_as_percent_of_their_mean_size": 5.3}, "PBEsol against r²SCAN+rVV10": {"on_each_member's_sign": {"agree": 4, "disagree": 0}, "on_each_pair's_order": {"agree": 6, "disagree": 0}, "mean_difference": -0.0005, "mean_absolute_difference_as_percent_of_the_mean_size": 1.6, "mean_absolute_difference_in_changes_between_members_as_percent_of_their_mean_size": 5.6}, "LDA against r²SCAN+rVV10": {"on_each_member's_sign": {"agree": 4, "disagree": 0}, "on_each_pair's_order": {"agree": 6, "disagree": 0}, "mean_difference": 0.00425, "mean_absolute_difference_as_percent_of_the_mean_size": 4.4, "mean_absolute_difference_in_changes_between_members_as_percent_of_their_mean_size": 6.7}, "HSE06 against r²SCAN+rVV10": {"on_each_member's_sign": {"agree": 4, "disagree": 0}, "on_each_pair's_order": {"agree": 6, "disagree": 0}, "mean_difference": -0.00125, "mean_absolute_difference_as_percent_of_the_mean_size": 1.3, "mean_absolute_difference_in_changes_between_members_as_percent_of_their_mean_size": 3.2}}}, {"quantity": "the barrier of the step through the defect, as the mean of its two directions, less the clean wall's, in eV", "methods_and_checks": ["Plane-wave PAW DFT at 0 K in the DFT code. The structures are r²SCAN+rVV10's, and the other methods are single points on those, scaled to their own lattices. These barriers are for a periodic cell, and none has been checked against a measurement. In AlN eight defects' effects on one changed by 100% of their mean size, on average, in a cell of twice the area. The wall was held flat, so that all the rows of atoms in one plane reverse together. A wall that moves row by row meets lower barriers."], "members": [{"member": "−2%", "note": "The lowest place is at an end of the range, so a deeper one may lie beyond it.", "r²SCAN+rVV10": 0.024, "r²SCAN": 0.033, "PBEsol": 0.029, "LDA": 0.003, "HSE06": 0.032}, {"member": "0%", "r²SCAN+rVV10": 0.002, "r²SCAN": 0.01, "PBEsol": 0.012, "LDA": -0.011, "HSE06": 0.013}, {"member": "+2%", "r²SCAN+rVV10": -0.023, "r²SCAN": -0.016, "PBEsol": -0.01, "LDA": -0.032, "HSE06": -0.011}, {"member": "+4%", "r²SCAN+rVV10": -0.046, "r²SCAN": -0.041, "PBEsol": -0.03, "LDA": -0.05, "HSE06": -0.034}], "agreement": {"margin": 0.02, "all methods": {"on_each_member's_sign": {"agree": 1, "disagree": 0, "too_close_to_tell": 3}, "on_each_pair's_order": {"agree": 4, "disagree": 0, "too_close_to_tell": 2}}, "r²SCAN against r²SCAN+rVV10": {"on_each_member's_sign": {"agree": 2, "disagree": 0, "too_close_to_tell": 2}, "on_each_pair's_order": {"agree": 6, "disagree": 0}, "mean_difference": 0.00725, "mean_absolute_difference_as_percent_of_the_mean_size": 30.5, "mean_absolute_difference_in_changes_between_members_as_percent_of_their_mean_size": 5.5}, "PBEsol against r²SCAN+rVV10": {"on_each_member's_sign": {"agree": 2, "disagree": 0, "too_close_to_tell": 2}, "on_each_pair's_order": {"agree": 4, "disagree": 0, "too_close_to_tell": 2}, "mean_difference": 0.011, "mean_absolute_difference_as_percent_of_the_mean_size": 46.3, "mean_absolute_difference_in_changes_between_members_as_percent_of_their_mean_size": 15.3}, "LDA against r²SCAN+rVV10": {"on_each_member's_sign": {"agree": 2, "disagree": 0, "too_close_to_tell": 2}, "on_each_pair's_order": {"agree": 4, "disagree": 0, "too_close_to_tell": 2}, "mean_difference": -0.0118, "mean_absolute_difference_as_percent_of_the_mean_size": 49.5, "mean_absolute_difference_in_changes_between_members_as_percent_of_their_mean_size": 23.4}, "HSE06 against r²SCAN+rVV10": {"on_each_member's_sign": {"agree": 2, "disagree": 0, "too_close_to_tell": 2}, "on_each_pair's_order": {"agree": 5, "disagree": 0, "too_close_to_tell": 1}, "mean_difference": 0.0107, "mean_absolute_difference_as_percent_of_the_mean_size": 45.3, "mean_absolute_difference_in_changes_between_members_as_percent_of_their_mean_size": 5.5}}}, {"quantity": "the highest climb to pass the defect, in the harder direction, less the clean wall's barrier, in eV", "methods_and_checks": ["Plane-wave PAW DFT at 0 K in the DFT code. The structures are r²SCAN+rVV10's, and the other methods are single points on those, scaled to their own lattices. These barriers are for a periodic cell, and none has been checked against a measurement. In AlN eight defects' effects on one changed by 100% of their mean size, on average, in a cell of twice the area. The wall was held flat, so that all the rows of atoms in one plane reverse together. A wall that moves row by row meets lower barriers."], "members": [{"member": "−2%", "note": "The lowest place is at an end of the range, so a deeper one may lie beyond it.", "r²SCAN+rVV10": 0.135, "r²SCAN": 0.141, "PBEsol": 0.132, "LDA": 0.126, "HSE06": 0.134}, {"member": "0%", "r²SCAN+rVV10": 0.144, "r²SCAN": 0.142, "PBEsol": 0.147, "LDA": 0.142, "HSE06": 0.145}, {"member": "+2%", "r²SCAN+rVV10": 0.15, "r²SCAN": 0.148, "PBEsol": 0.152, "LDA": 0.148, "HSE06": 0.151}, {"member": "+4%", "r²SCAN+rVV10": 0.162, "r²SCAN": 0.155, "PBEsol": 0.158, "LDA": 0.165, "HSE06": 0.157}], "agreement": {"margin": 0.02, "all methods": {"on_each_member's_sign": {"agree": 4, "disagree": 0}, "on_each_pair's_order": {"agree": 0, "disagree": 0, "too_close_to_tell": 6}}, "r²SCAN against r²SCAN+rVV10": {"on_each_member's_sign": {"agree": 4, "disagree": 0}, "on_each_pair's_order": {"agree": 0, "disagree": 0, "too_close_to_tell": 6}, "mean_difference": -0.00125, "mean_absolute_difference_as_percent_of_the_mean_size": 2.9, "mean_absolute_difference_in_changes_between_members_as_percent_of_their_mean_size": null}, "PBEsol against r²SCAN+rVV10": {"on_each_member's_sign": {"agree": 4, "disagree": 0}, "on_each_pair's_order": {"agree": 1, "disagree": 0, "too_close_to_tell": 5}, "mean_difference": -0.0005, "mean_absolute_difference_as_percent_of_the_mean_size": 2.0, "mean_absolute_difference_in_changes_between_members_as_percent_of_their_mean_size": null}, "LDA against r²SCAN+rVV10": {"on_each_member's_sign": {"agree": 4, "disagree": 0}, "on_each_pair's_order": {"agree": 1, "disagree": 0, "too_close_to_tell": 5}, "mean_difference": -0.0025, "mean_absolute_difference_as_percent_of_the_mean_size": 2.7, "mean_absolute_difference_in_changes_between_members_as_percent_of_their_mean_size": null}, "HSE06 against r²SCAN+rVV10": {"on_each_member's_sign": {"agree": 4, "disagree": 0}, "on_each_pair's_order": {"agree": 1, "disagree": 0, "too_close_to_tell": 5}, "mean_difference": -0.001, "mean_absolute_difference_as_percent_of_the_mean_size": 1.4, "mean_absolute_difference_in_changes_between_members_as_percent_of_their_mean_size": null}}}]}